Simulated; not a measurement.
{"formula": "La2YTaO7", "space_group": "Cmcm", "property": "elastic stiffness", "method": {"name": "r²SCAN, from the stresses under strains of about 1% with the atoms relaxed, at 0 K", "program": "dft", "known_error": "In our tests of r²SCAN on semiconductors and insulators without moments, the bulk modulus was typically 6% from the measured one (167 crystals), and the shear modulus 4%, mostly too high (57)."}, "notes": ["The constants are the independent ones, in Voigt's notation, with x along a and y in the plane of a and b.", "The first three moduli are a polycrystal's, as Hill's means of Reuss's and Voigt's bounds, and they give the sound speeds and the Debye temperature. The hydrostatic bulk modulus is a single crystal's, in the limit of zero pressure. The minimum conductivity is Cahill's estimate of what vibrations alone would carry in the same solid fully disordered, at high temperature, and isn't the crystal's.", "An elastically stable crystal can still have unstable vibrations.", "The values leave out spin–orbit coupling.", "The remaining notes are on the crystal's structure and ground state.", "In a wide-gap oxide of Ti, V, Nb, Ta, Mo or W, the gap in r²SCAN is typically 0 to 15% below the measured edge of absorption, by our tests."], "values": {"bulk_modulus_GPa": 151, "shear_modulus_GPa": 76.2, "young_modulus_GPa": 196, "poisson_ratio": 0.28, "elastically_stable": true, "elastic_constants_GPa": {"C11": 186, "C12": 93.3, "C13": 104, "C22": 280, "C23": 120, "C33": 298, "C44": 97.9, "C55": 80.2, "C66": 62.7}, "density_g_per_cm3": 6.82, "hydrostatic_bulk_modulus_GPa": 146, "bulk_modulus_bounds_GPa": [146, 155], "shear_modulus_bounds_GPa": [74.6, 77.9], "universal_anisotropy_index": 0.28, "bulk_over_shear_modulus": 1.98, "young_moduli_along_x_y_z_GPa": [138, 214, 219], "linear_compressibilities_along_x_y_z_per_TPa": [3.76, 1.75, 1.34], "longitudinal_sound_speed_km_per_s": 6.09, "transverse_sound_speed_km_per_s": 3.34, "mean_sound_speed_km_per_s": 3.73, "debye_temperature_K": 454, "minimum_lattice_thermal_conductivity_W_per_m_K": 1.2}, "structure": {"cell": {"a": 7.59, "b": 11.022, "c": 7.685}, "sites": [["La", "8g", 0.2345, 0.2666, 0.25], ["Y", "4a", 0, 0, 0], ["Ta", "4b", 0, 0.5, 0], ["O", "4c", 0, 0.1272, 0.25], ["O", "4c", 0, 0.4479, 0.25], ["O", "4c", 0, 0.88, 0.25], ["O", "16h", 0.1932, 0.3803, 0.5274]], "relaxed_in": "r²SCAN", "starting_structure": "a guess, made by putting other elements into another crystal's structure, and relaxing or resizing it with learned potentials"}, "ground_state": {"method": "r²SCAN", "program": "dft", "energy_above_hull_meV_per_atom": 79, "magnetic_order": "none"}, "run_times": {"this_property": ["r²SCAN relaxation in a fixed cell for the elastic constants, 7 runs (22 atoms, 60 k-points): from 7 s (2 steps) to 21 s (5 steps) on 16 vCPUs, summing to 1.8 min."]}}